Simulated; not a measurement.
{"title": "Ordered monolayers of R–OH (R = 1H,1H,2H,2H-perfluorodecyl) on bare monoclinic HfO₂(001)", "method": "Plane-wave PAW DFT in VASP 6.6.1, at 0 K with no vibrations. rev-vdW-DF2 relaxed the structures, and r²SCAN+rVV10, optB88-vdW and BEEF-vdW are single points on those. The three vdW-DFs use VASP's recommended PAW datasets at 500 eV, and r²SCAN+rVV10 harder ones at 600 eV. The single points have real-space projectors, a dipole correction and on a metal a finer mesh of k-points than the relaxations. Smearing is Gaussian, of 0.15 eV on a metal and otherwise 0.03, and energies are extrapolated to none. At each density, rigid molecules with extended chains were packed from random starts, the learned potential PET-MAD-S with D3 relaxed and varied the best of those, and DFT relaxed the lowest few. The free molecule is the lowest of up to four conformers, with its chain extended. A second search on the potential began from the lowest arrangements of the heads and their protons that it had found with ethyl tails.", "known_errors": "This kind of calculation missed our marks against measured monolayers, each of which was compared at its measured density, or else at the one with the lowest energy per molecule. For 33 layers the change of work function was off by 0.5 to 0.6 eV (69 to 87%, by the functional), mostly too negative, which is about as poor as guessing one value. Only 8 of those were measured from a clean face, and there rev-vdW-DF2 was off by 0.4 eV (56%). The tilts of 22 were off by 23° (109%), mostly too large. The thicknesses of 13 were off by 18%, and the densities of 18 by 19%, both mostly too small. The energies are unchecked. A second, harder search of 55 random layers found a packing over 0.1 eV lower for 3 of them, by up to 0.3 eV (16%). It moved their changes of work function, which depend strongly on the packing, by about 0.14 eV (12%) on average, and by up to 1.6 eV. Finer k-points moved 16 layers' energies by at most 0.02 eV (0.3% on average). The layer is a perfect crystal with at most three molecules in its cell, on a flat face. So small a cell can space the heads unevenly, which overstates a layer's crowding. A real layer has disordered chains, domains and pinholes, and may rebuild the face, as thiolates do on Cu, Ag and Au by binding adatoms. The search started from the stated form of the head, with acidic protons free to move, so another form may be lower. No barrier to forming the layer, or to its falling apart, was calculated. The energies leave out the entropy that a gas loses on binding, and any solvent, so they don't by themselves say which density forms. ", "face": {"name": "bare monoclinic HfO₂(001)", "made": "The slab was cut from the bulk crystal, with 4 trilayers, of which the lowest is held. Its back is bare and relaxed. It keeps the lattice constants of r²SCAN+rVV10, and was relaxed again in each layer's own cell.", "reference": "In some cells the clean face takes another form, which in rev-vdW-DF2 lowers its energy by 0.26 eV per nm², and changes its work function by +0.32 eV. The energies and changes of work function all count from that form, whose gain per area and vacuum level are from runs in one such cell."}, "molecule": {"formula": "C₁₀H₅F₁₇O", "smiles": "OCCC(F)(F)C(F)(F)C(F)(F)C(F)(F)C(F)(F)C(F)(F)C(F)(F)C(F)(F)F", "R": "1H,1H,2H,2H-perfluorodecyl"}, "equation": "R–OH → RO* + H*", "notation": "* marks what is on the face, and a negative energy is downhill from the clean face and the gas. The H* is on one of the face's anions. A tilt is from the face's normal, and the thickness runs from the clean face's highest atom to each molecule's highest, both other than H, and is averaged over the cell's molecules. The change of work function is that of the vacuum level over the face, against that under the slab. It leaves out band bending.", "layers": [{"molecules_per_nm²": 3.79, "area_per_molecule_Å²": 26.4, "molecules_in_the_cell": 1, "k_points": "3×3", "energy_of_the_equation_per_molecule_eV": {"rev-vdW-DF2": -2.63, "r²SCAN+rVV10": -3.05, "optB88-vdW": -3.21, "BEEF-vdW": -2.31}, "energy_per_area_in_rev-vdW-DF2_eV_per_nm²": -10.0, "change_of_work_function_eV": {"rev-vdW-DF2": 0.2, "r²SCAN+rVV10": 0.23, "optB88-vdW": 0.2, "BEEF-vdW": 0.27}, "tilt_of_each_tail_degrees": [21], "thickness_Å": 13.4, "gauche_bonds_within_the_cell's_tails": 0, "each_molecule's_bonds_to_the_face_Å": ["O–Hf 2.14, O–Hf 2.19"], "packings_relaxed_with_the_potential": 165, "DFT's_other_packings_above_it_eV_per_molecule": [0.05, 0.06]}, {"molecules_per_nm²": 2.53, "area_per_molecule_Å²": 39.6, "molecules_in_the_cell": 2, "k_points": "2×3", "energy_of_the_equation_per_molecule_eV": {"rev-vdW-DF2": -2.8, "r²SCAN+rVV10": -3.21, "optB88-vdW": -3.35, "BEEF-vdW": -2.43}, "energy_per_area_in_rev-vdW-DF2_eV_per_nm²": -7.1, "change_of_work_function_eV": {"rev-vdW-DF2": -1.17, "r²SCAN+rVV10": -1.16, "optB88-vdW": -1.17, "BEEF-vdW": -1.13}, "tilt_of_each_tail_degrees": [45, 53], "thickness_Å": 9.9, "gauche_bonds_within_the_cell's_tails": 1, "each_molecule's_bonds_to_the_face_Å": ["O–Hf 2.16, O–Hf 2.18, F–Hf 2.79", "O–Hf 2.09, O–Hf 2.19, F–Hf 2.78"], "packings_relaxed_with_the_potential": 398, "DFT's_other_packings_above_it_eV_per_molecule": [0.02, 0.04, 0.09, 0.11]}, {"molecules_per_nm²": 1.9, "area_per_molecule_Å²": 52.8, "molecules_in_the_cell": 1, "k_points": "3×2", "energy_of_the_equation_per_molecule_eV": {"rev-vdW-DF2": -3.02, "r²SCAN+rVV10": -3.39, "optB88-vdW": -3.57, "BEEF-vdW": -2.84}, "energy_per_area_in_rev-vdW-DF2_eV_per_nm²": -5.7, "change_of_work_function_eV": {"rev-vdW-DF2": -0.61, "r²SCAN+rVV10": -0.58, "optB88-vdW": -0.61, "BEEF-vdW": -0.57}, "tilt_of_each_tail_degrees": [66], "thickness_Å": 8.1, "gauche_bonds_within_the_cell's_tails": 0, "each_molecule's_bonds_to_the_face_Å": ["O–Hf 2.01"], "packings_relaxed_with_the_potential": 234, "DFT's_other_packings_above_it_eV_per_molecule": [0.28]}], "between_the_densities": {"molecules_per_nm²_with_the_lowest_energy_per_molecule": {"rev-vdW-DF2": 1.9, "r²SCAN+rVV10": 1.9, "optB88-vdW": 1.9, "BEEF-vdW": 1.9}, "one_density_is_within_0.05_eV_of_the_lowest_in_every_method": true, "energy_of_each_added_molecule_eV": {"from 1.90 to 2.53 per nm²": {"rev-vdW-DF2": -2.2, "r²SCAN+rVV10": -2.7, "optB88-vdW": -2.7, "BEEF-vdW": -1.2}, "from 2.53 to 3.79 per nm²": {"rev-vdW-DF2": -2.3, "r²SCAN+rVV10": -2.7, "optB88-vdW": -2.9, "BEEF-vdW": -2.1}}, "note": "An added molecule's energy is a small difference between two layers, which magnifies their errors several times."}, "structure_of_one_layer": {"molecules_per_nm²": 3.79, "cell_Å": [[5.089, 0.0, 0.0], [0.0, 5.184, 0.0], [0.0, 0.0, 42.0]], "atoms_Å": ["O 4.04 3.69 1.00 held", "O 1.29 1.03 1.26 held", "Hf 2.81 4.95 1.89 held", "Hf 0.11 2.40 2.10 held", "O 1.55 3.67 2.67 held", "O 3.63 1.30 3.00 held", "O 3.94 3.97 3.57", "O 0.86 1.61 4.02", "Hf 2.49 2.80 4.46", "Hf 4.74 0.21 4.83", "O 1.26 4.19 5.27", "O 3.17 1.28 5.74", "O 3.63 3.81 6.13", "O 0.41 0.93 6.74", "Hf 2.09 4.95 7.06", "Hf 4.35 2.41 7.51", "O 0.88 3.54 7.91", "O 2.77 1.30 8.39", "O 3.20 3.96 8.69", "O -0.05 1.76 9.51", "Hf 1.72 2.77 9.80", "Hf 3.81 0.20 10.03", "O 0.56 4.43 10.58", "O 2.38 1.23 10.94", "O 3.04 -1.40 11.23", "C 3.66 -1.86 12.42", "C 2.66 -2.25 13.51", "C 3.41 -2.94 14.63", "F 4.49 -2.16 15.02", "F 3.95 -4.14 14.16", "C 2.55 -3.27 15.89", "F 1.58 -4.15 15.49", "F 1.95 -2.11 16.28", "C 3.32 -3.88 17.11", "F 3.89 -5.05 16.70", "F 4.30 -3.01 17.47", "C 2.43 -4.18 18.37", "F 1.85 -3.01 18.77", "F 1.46 -5.07 18.02", "C 3.23 -4.78 19.59", "F 3.80 -5.95 19.20", "F 4.21 -3.89 19.94", "C 2.36 -5.06 20.87", "F 1.77 -3.89 21.27", "F 1.39 -5.96 20.55", "C 3.17 -5.64 22.09", "F 4.14 -4.75 22.44", "F 3.74 -6.82 21.72", "C 2.32 -5.91 23.37", "F 3.14 -6.44 24.31", "F 1.78 -4.77 23.86", "F 1.33 -6.80 23.13", "H 4.30 -2.73 12.18", "H 4.33 -1.07 12.80", "H 1.91 -2.95 13.11", "H 2.15 -1.36 13.91", "H 1.21 5.12 10.93"]}, "run_times": ["rev-vdW-DF2 relaxation of a molecule in VASP, with the learned potential PET-MAD-S choosing the steps, 2 runs (33 atoms): 599 to 876 s each on 32 vCPUs (AMD EPYC).", "single points of a molecule in VASP, in rev-vdW-DF2, optB88-vdW, BEEF-vdW (33 atoms): 692 s on 32 vCPUs (AMD EPYC).", "single points of a molecule in VASP, in r²SCAN+rVV10 (33 atoms): 335 s on 32 vCPUs (AMD EPYC).", "search over packings with the learned potential PET-MAD-S and D3, 12 runs (33 to 81 atoms): 139 to 901 s each on 16 vCPUs (AMD EPYC, Intel Xeon).", "rev-vdW-DF2 relaxation in VASP, with the learned potential PET-MAD-S choosing the steps, 12 runs (57 to 138 atoms): 256 to 3,990 s each on 32 vCPUs (AMD EPYC, Intel Xeon).", "rev-vdW-DF2 relaxation in VASP, with the learned potential PET-MAD-S choosing the steps, 4 runs (24 to 48 atoms): 194 to 866 s each on 16 vCPUs (AMD EPYC, Intel Xeon).", "single points in VASP, in rev-vdW-DF2, optB88-vdW, BEEF-vdW, 4 runs (57 to 138 atoms): 314 to 2,084 s each on 32 vCPUs (AMD EPYC, Intel Xeon).", "single points in VASP, in r²SCAN+rVV10, 6 runs (24 to 138 atoms): 206 to 3,017 s each on 32 vCPUs (AMD EPYC).", "single points in VASP, in rev-vdW-DF2, with spin, 3 runs (57 to 138 atoms): 247 to 1,499 s each on 32 vCPUs (AMD EPYC).", "single points in VASP, in rev-vdW-DF2, optB88-vdW, BEEF-vdW, 2 runs (24 to 48 atoms): 453 to 659 s each on 16 vCPUs (AMD EPYC).", "search over packings with the learned potential PET-MAD-S and D3, 6 runs (90 to 138 atoms): 751 to 1,448 s each on 32 vCPUs (AMD EPYC, Intel Xeon)."]}